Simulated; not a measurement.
{"formula": "Zr9In2Sn", "space_group": "P4/mmm", "property": "plasma frequency and Fermi velocity", "method": {"name": "r²SCAN", "program": "The DFT code and BoltzTraP2 26.3.1", "known_error": "In our tests on 28 metals, its plasma frequencies missed the measured ones by 13% in the median and were mostly too high, most of all in the magnets Fe and FeSn, at 1.7 and 2.6 times the measured."}, "notes": ["BoltzTraP2 interpolated the bands from 9000 irreducible k-points. The sums over the Fermi surface are at 300 K, without spin–orbit coupling. The plasma frequency is Drude's, unscreened. All electrons are taken to have one mean free path λ, which isn't calculated. Correlations that make electrons heavier are left out."], "structure": {"cell": {"a": 4.467, "c": 13.376}, "sites": [["Zr", "1a", 0, 0, 0], ["Zr", "2e", 0, 0.5, 0.5], ["Zr", "2g", 0, 0, 0.3335], ["Zr", "4i", 0, 0.5, 0.1657], ["In", "2h", 0.5, 0.5, 0.3333], ["Sn", "1c", 0.5, 0.5, 0]], "relaxed_in": "r²SCAN", "starting_structure": "a guess, made by putting other elements into another crystal's structure, and relaxing or resizing it with learned potentials"}, "values": {"plasma_frequency_eV": 3.32, "rms_fermi_velocity_1e5_m_per_s": 3.91, "resistivity_times_mean_free_path_1e-16_ohm_m2": 18.2, "lowest_plasma_frequency_eV": 3.2, "highest_plasma_frequency_eV": 3.38, "resistivity_times_mean_free_path_along_best_axis_1e-16_ohm_m2": 17.4, "resistivity_times_mean_free_path_along_worst_axis_1e-16_ohm_m2": 19.8}, "ground_state": {"method": "r²SCAN", "program": "dft", "energy_above_hull_meV_per_atom": 10, "magnetic_order": "none"}, "notes_on_the_results": {"notes": ["The plasma frequency is 3.38 eV in the ab plane and 3.20 along c, with a root mean square of 3.32. On their own k-mesh, these sums have 0.62 states per eV and atom at the Fermi level.", "The resistivity times λ is 17.4 × 10⁻¹⁶ Ω m² in the ab plane and 19.8 along c, with a harmonic mean of 18.2."]}, "run_times": {"this_property": ["r²SCAN single point with band energies, 21 runs (12 atoms, 243 k-points): from 8 s (bands at 44 k-points) to 55 s (bands at 1,285 k-points) on 16 vCPUs (AMD EPYC), summing to 11 min.", "BoltzTraP2, band interpolation and Boltzmann transport, 5 runs (12 atoms, 11 bands): from 3 s (44 irreducible k-points) to 22 s (1,280 irreducible k-points) on 4 vCPUs (AMD EPYC), summing to 40 s.", "BoltzTraP2, band interpolation and Boltzmann transport, 2 runs (12 atoms, 11 bands): 63 s (3,388 irreducible k-points) and 7.2 min (9,000 irreducible k-points) on 32 vCPUs (AMD EPYC).", "Together these used 7.5 vCPU-hours."]}}